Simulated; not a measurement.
{"series": "Pairs of O on a site of C with a defect on a site of Si in 4H-SiC, at the charge +1", "what_changes": "the partner", "about": "These values are gathered from the members' own records, and the series may have further members that aren't given here. A pair of members is compared in the methods that have both. The methods disagree on it if two put it in opposite orders, each by more than any stated margin, and it's otherwise too close to tell if one is within that margin. Signs are counted likewise. A percentage is null where the mean size is within the margin. Agreement between methods doesn't show that they're right.", "quantities": [{"quantity": "the relaxation volume with the Fermi level tied to the conduction band's edge, in Å³", "methods_and_checks": ["Plane-wave PAW DFT, from supercells' stresses, with each method on its own lattice. Against measurements, and as a share of their mean size, HSE06 missed the volumes of 12 dopants in Si, Ge, GaAs and diamond by 20% on average, the pressure shifts of 16 levels in Si, Ge, GaAs and InP by 19%, and the traceless dipoles of 6 defects in Si and diamond by 26%, with every clear sign right. Most of those levels' shifts are largely the band's own. No other host was checked, and so no oxide or nitride."], "members": [{"member": "Al on a site of Si", "HSE06": 1.4, "DD-r²SCAN": 1.4, "r²SCAN": 1.5}, {"member": "As on a site of Si", "HSE06": 4.2, "DD-r²SCAN": 4.4, "r²SCAN": 4.6}, {"member": "B on a site of Si", "HSE06": -6.1, "DD-r²SCAN": -6.1, "r²SCAN": -6.1}, {"member": "C on a site of Si", "HSE06": -7.7, "DD-r²SCAN": -7.5, "r²SCAN": -7.5}, {"member": "Ga on a site of Si", "HSE06": 2.7, "DD-r²SCAN": 2.6, "r²SCAN": 2.7}, {"member": "Ge on a site of Si", "HSE06": 4.0, "DD-r²SCAN": 4.1, "r²SCAN": 4.2}, {"member": "Mg on a site of Si", "HSE06": 4.6, "DD-r²SCAN": 4.6, "r²SCAN": 4.6}, {"member": "P on a site of Si", "HSE06": 0.9, "DD-r²SCAN": 1.1, "r²SCAN": 1.2}, {"member": "Sc on a site of Si", "HSE06": 6.6, "DD-r²SCAN": 6.6, "r²SCAN": 6.7}, {"member": "Ti on a site of Si", "HSE06": 4.3, "DD-r²SCAN": 4.3, "r²SCAN": 4.2}, {"member": "a vacancy of Si", "HSE06": 1.0, "DD-r²SCAN": 0.9, "r²SCAN": 0.8}], "agreement": {"margin": 0.7, "all methods": {"on_each_member's_sign": {"agree": 11, "disagree": 0}, "on_each_pair's_order": {"agree": 46, "disagree": 0, "too_close_to_tell": 9}}, "DD-r²SCAN against HSE06": {"on_each_member's_sign": {"agree": 11, "disagree": 0}, "on_each_pair's_order": {"agree": 46, "disagree": 0, "too_close_to_tell": 9}, "mean_difference": 0.0455, "mean_absolute_difference_as_percent_of_the_mean_size": 2.1, "mean_absolute_difference_in_changes_between_members_as_percent_of_their_mean_size": 2.6}, "r²SCAN against HSE06": {"on_each_member's_sign": {"agree": 11, "disagree": 0}, "on_each_pair's_order": {"agree": 46, "disagree": 0, "too_close_to_tell": 9}, "mean_difference": 0.0909, "mean_absolute_difference_as_percent_of_the_mean_size": 3.7, "mean_absolute_difference_in_changes_between_members_as_percent_of_their_mean_size": 4.3}}}]}